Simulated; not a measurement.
{"formula": "Ag(AsF6)2", "space_group": "P-1", "property": "phonon spectrum", "method": {"name": "harmonic phonons by finite displacements in r²SCAN+rVV10", "program": "The DFT code for the forces and phonopy 4.13 for the interpolation, with our own scripts for the force constants and sums", "known_error": "In our tests of r²SCAN on magnetic insulators, mostly with a U, the highest optical frequency at Γ, without any longitudinal shift, was typically 1% from the measured one and at worst 35% (17 crystals), and the entropy, which lacks the spins' part, up to 22% too low (4)."}, "notes": ["The force constants are from frozen waves at 12 distinct wavevectors, on a superlattice that is at least 11 Å across.", "The LO–TO splitting is from Born charges and ε∞ found by perturbation theory with PBEsol+U, on the crystal as relaxed in PBEsol+U, with a U of 5 eV on Ag, so the longitudinal modes and the highest frequency are less sure than the rest.", "The optical frequencies at Γ are without the shift of the longitudinal modes.", "The sums over the modes are given whether or not the crystal survives to each temperature, and leave out anharmonicity, thermal expansion and the spins' part.", "An instability between the calculated wavevectors could be missed, as could a weak one to a uniform strain.", "The Debye temperature is that of a Debye spectrum with the same mean frequency, and can lie far from the usual one, which rests on the sound waves.", "Wavevectors q are in the reciprocal axes of the conventional cell.", "The remaining notes are on the crystal's structure and ground state.", "Without a U, the gap in r²SCAN+rVV10 of a compound with moments on an open d shell can be several times too narrow.", "r²SCAN+rVV10 can choose the wrong magnetic order, or give one to a crystal that really has none."], "caution": "Some of these results are doubtful; see the notes after them.", "structure": {"cell": {"a": 4.98, "b": 5.142, "c": 8.286, "alpha": 75.84, "beta": 88.8, "gamma": 67.5}, "sites": [["Ag", "1a", 0, 0, 0], ["As", "2i", 0.2451, 0.5225, 0.7332], ["F", "2i", 0.1174, 0.271, 0.2671], ["F", "2i", 0.1862, 0.2899, 0.6383], ["F", "2i", 0.2154, 0.2889, 0.9359], ["F", "2i", 0.2946, 0.7476, 0.5606], ["F", "2i", 0.3119, 0.7319, 0.8654], ["F", "2i", 0.3842, 0.688, 0.2285]], "relaxed_in": "r²SCAN+rVV10", "starting_structure": "a guess, made by putting other elements into another crystal's structure, and relaxing or resizing it with learned potentials"}, "values": {"has_imaginary_modes": false, "highest_frequency_cm-1": 781, "optical_frequencies_at_gamma_cm-1": [62, 66, 79, 93, 93, 97, 99, 121, 126, 165, 177, 195, 228, 232, 250, 256, 256, 280, 308, 328, 340, 347, 357, 358, 361, 365, 399, 402, 412, 414, 430, 464, 520, 527, 638, 655, 717, 717, 727, 731, 746, 764], "highest_longitudinal_frequency_at_gamma_cm-1": 781, "frequencies_at_zone_boundary_cm-1": {"q = (0, 0, 1/2)": [21, 32, 45, 47, 63, 82, 82, 93, 97, 103, 120, 130, 156, 177, 203, 227, 233, 251, 258, 260, 276, 310, 333, 350, 352, 357, 361, 365, 374, 399, 412, 414, 421, 430, 464, 521, 541, 654, 657, 717, 717, 731, 731, 765, 771], "q = (1/2, 0, 1/2)": [38, 50, 59, 60, 67, 68, 80, 85, 92, 102, 108, 118, 157, 184, 205, 227, 237, 251, 255, 265, 277, 310, 336, 343, 348, 352, 352, 371, 373, 385, 397, 409, 431, 436, 466, 508, 549, 639, 648, 727, 730, 734, 742, 751, 766], "q = (0, 1/2, 0)": [39, 52, 58, 66, 77, 78, 92, 99, 99, 103, 120, 123, 133, 169, 199, 234, 241, 244, 266, 270, 273, 331, 336, 338, 355, 358, 358, 371, 381, 387, 395, 411, 425, 466, 487, 510, 520, 633, 641, 723, 726, 734, 741, 751, 780], "q = (0, 1/2, 1/2)": [44, 54, 60, 61, 68, 83, 83, 96, 104, 108, 117, 132, 137, 170, 190, 237, 242, 242, 264, 266, 279, 337, 339, 341, 355, 355, 364, 365, 375, 392, 396, 406, 425, 468, 489, 508, 521, 636, 637, 723, 727, 737, 745, 754, 767], "q = (1/2, 1/2, 0)": [46, 57, 62, 66, 73, 79, 87, 90, 94, 105, 121, 132, 142, 170, 191, 241, 244, 244, 260, 263, 276, 338, 343, 345, 349, 355, 360, 367, 375, 382, 404, 409, 420, 465, 482, 516, 516, 642, 644, 724, 727, 734, 736, 759, 764], "q = (1/2, 0, 0)": [48, 51, 61, 64, 68, 73, 75, 79, 92, 98, 113, 114, 151, 182, 208, 231, 232, 253, 258, 264, 275, 312, 332, 342, 350, 350, 355, 369, 376, 386, 397, 407, 432, 435, 466, 509, 549, 642, 645, 727, 732, 738, 744, 751, 758], "q = (1/2, 1/2, 1/2)": [52, 56, 62, 67, 76, 80, 80, 91, 95, 102, 119, 133, 138, 170, 196, 242, 243, 245, 261, 262, 275, 338, 340, 342, 351, 355, 358, 367, 374, 382, 402, 412, 420, 465, 480, 517, 518, 640, 646, 723, 726, 732, 739, 761, 761]}, "dispersion_cm-1": {"(ζ, 0, 0)": {"ζ = 0": [0, 0, 0, 62, 68, 79, 93, 95, 97, 99, 126, 130, 165, 177, 196, 228, 232, 250, 256, 257, 280, 308, 329, 341, 347, 357, 361, 365, 367, 399, 403, 412, 425, 430, 464, 521, 536, 643, 655, 717, 726, 731, 745, 760, 764], "ζ = 1/4*": [21, 32, 43, 61, 67, 81, 84, 87, 91, 101, 113, 129, 156, 181, 202, 229, 233, 252, 257, 262, 277, 309, 331, 343, 346, 355, 359, 368, 370, 396, 397, 408, 430, 433, 464, 513, 543, 642, 651, 727, 728, 732, 744, 755, 762], "ζ = 1/2": [48, 51, 61, 64, 68, 73, 75, 79, 92, 98, 113, 114, 151, 182, 208, 231, 232, 253, 258, 264, 275, 312, 332, 342, 350, 350, 355, 369, 376, 386, 397, 407, 432, 435, 466, 509, 549, 642, 645, 727, 732, 738, 744, 751, 758]}, "(0, ζ, 0)": {"ζ = 0": [0, 0, 0, 62, 67, 79, 93, 94, 98, 99, 123, 126, 165, 185, 195, 228, 232, 250, 256, 257, 282, 308, 337, 347, 356, 357, 361, 365, 383, 399, 403, 412, 414, 430, 498, 521, 527, 640, 655, 717, 719, 731, 735, 764, 777], "ζ = 1/4*": [26, 29, 58, 61, 72, 84, 84, 94, 98, 99, 117, 130, 147, 181, 196, 230, 238, 244, 260, 268, 277, 321, 337, 343, 354, 358, 361, 368, 382, 392, 398, 412, 421, 442, 504, 510, 523, 636, 648, 721, 723, 735, 736, 756, 778], "ζ = 1/2": [39, 52, 58, 66, 77, 78, 92, 99, 99, 103, 120, 123, 133, 169, 199, 234, 241, 244, 266, 270, 273, 331, 336, 338, 355, 358, 358, 371, 381, 387, 395, 411, 425, 466, 487, 510, 520, 633, 641, 723, 726, 734, 741, 751, 780]}, "(0, 0, ζ)": {"ζ = 0": [0, 0, 0, 62, 67, 79, 93, 93, 97, 99, 122, 126, 165, 177, 198, 228, 232, 250, 256, 258, 281, 308, 334, 347, 357, 358, 361, 365, 369, 399, 412, 413, 418, 430, 465, 521, 540, 654, 655, 717, 717, 731, 731, 764, 769], "ζ = 1/4*": [13, 20, 31, 54, 68, 79, 88, 94, 97, 101, 121, 128, 160, 177, 201, 228, 232, 252, 256, 259, 279, 309, 333, 348, 355, 357, 360, 365, 372, 399, 411, 414, 420, 430, 465, 521, 540, 654, 656, 717, 717, 731, 731, 764, 770], "ζ = 1/2": [21, 32, 45, 47, 63, 82, 82, 93, 97, 103, 120, 130, 156, 177, 203, 227, 233, 251, 258, 260, 276, 310, 333, 350, 352, 357, 361, 365, 374, 399, 412, 414, 421, 430, 464, 521, 541, 654, 657, 717, 717, 731, 731, 765, 771]}}, "density_of_states": {"bin_width_cm-1": 40, "percent_of_modes": [2, 11, 11, 4, 4, 4, 10, 1, 11, 10, 6, 2, 4, 2, 0, 1, 3, 0, 11, 2]}, "mean_frequency_cm-1": 337, "mean_frequency_by_element_cm-1": {"Ag": 141, "As": 338, "F": 352}, "debye_temperature_of_the_mean_frequency_K": 646, "widest_gap_cm-1": 83, "branch_groups": [{"branches": 15, "range_cm-1": [0, 208], "kinetic_energy_percent": {"F": 66, "Ag": 17, "As": 16}}, {"branches": 6, "range_cm-1": [226, 282], "kinetic_energy_percent": {"F": 95}}, {"branches": 16, "range_cm-1": [308, 550], "kinetic_energy_percent": {"F": 87, "As": 12}}, {"branches": 2, "range_cm-1": [633, 658], "kinetic_energy_percent": {"F": 94}}, {"branches": 6, "range_cm-1": [717, 781], "kinetic_energy_percent": {"F": 77, "As": 23}}], "zero_point_energy_meV_per_atom": 62.6, "vibrational_free_energy_meV_per_atom": {"50 K": 62, "100 K": 59, "200 K": 47, "298 K": 26, "600 K": -73, "1000 K": -260}, "vibrational_entropy_J_per_K_mol_atoms": {"50 K": 3.1, "100 K": 7.8, "200 K": 16.4, "298 K": 23.4, "600 K": 38.5, "1000 K": 50.7}, "isochoric_heat_capacity_J_per_K_mol_atoms": {"50 K": 4.8, "100 K": 9.2, "200 K": 15.8, "298 K": 19.4, "600 K": 23.2, "1000 K": 24.3}, "isochoric_specific_heat_at_298_K_J_per_g_K": 0.599, "mean_on_site_force_constant_N_per_m": {"Ag": 192, "As": 802, "F": 191}, "rms_displacement_along_one_axis_at_298_K_Å": null, "rms_displacement_along_one_axis_at_0_K_Å": null, "rms_displacement_by_axis_at_298_K_Å": null}, "ground_state": {"method": "r²SCAN+rVV10", "program": "dft", "energy_above_hull_meV_per_atom": 0, "magnetic_order": "ferromagnetic", "kind_of_order_is_decided_in_this_method": false}, "notes_on_the_results": {"notes": ["No mode is imaginary at the wavevectors that were calculated. Between them the interpolation dips to 11i cm⁻¹ in a few modes, which is probably its own error. Calculated directly at q = (1/8, 0, 1/8), where it gave 8i, the lowest mode is 14 cm⁻¹.", "The zone's boundary is listed only where a wave doubles the cell. The softest mode there has 45% of its kinetic energy on F, 29% on As and 26% on Ag, and moves the atoms mostly along b.", "The displacements are unsettled and may be far off, and the sums at 50 to 200 K are less sure than the rest, since they rest on the longest waves, which the interpolation makes too soft.", "The forces are those of its calculated ferromagnetic order at 0 K.", "The dispersion's lines are in the reciprocal axes of the conventional cell, and run from Γ up to the wave that doubles the primitive cell. A point with * is interpolated, which is least sure for the lowest branches, and can make a real mode imaginary. At ζ = 0 the longitudinal modes have their shift for that direction. Here the interpolation may well make the lowest modes too soft.", "The remaining notes are on the crystal's structure and ground state.", "The magnetic order is undecided, since the lowest states are too close to rank with confidence."]}, "run_times": {"this_property": ["r²SCAN+rVV10 single point, 333 runs (spin-polarised): from 16 s (15 atoms, 192 k-points) to 8.2 min (120 atoms, 18 k-points) on 16 vCPUs, summing to 10 h.", "PBEsol+U single point, 4 runs (15 atoms, spin-polarised): from 9 s (24 k-points, light settings) to 15 s (60 k-points) on 4 vCPUs (AMD EPYC), summing to 51 s.", "PBEsol+U search for the lowest filling of the orbitals, 2 runs (15 atoms, spin-polarised, light settings): 7 s (12 k-points) and 10 s (18 k-points) on 4 vCPUs (AMD EPYC).", "PBEsol+U relaxation, 3 runs (15 atoms, spin-polarised): from 11 s (48 k-points, 2 steps) to 38 s (60 k-points, 15 steps) on 16 vCPUs (AMD EPYC), summing to 67 s.", "PBEsol+U single point with band energies, 2 runs (15 atoms, 168 k-points, spin-polarised): 25 s (bands at 82 k-points) and 39 s (bands at 172 k-points) on 16 vCPUs (AMD EPYC).", "PBEsol+U DFPT permittivity and Born charges with their ground state (15 atoms, 108 k-points, further k-points of its own for the field's response, spin-polarised): 77 s on 16 vCPUs (AMD EPYC).", "phonopy, phonon spectrum and thermal properties from given force constants (15 atoms): 7 s on 4 vCPUs (AMD EPYC).", "phonopy, phonon density of states from given force constants (15 atoms): 3 s on 4 vCPUs (AMD EPYC).", "phonopy, phonon dispersion from given force constants (15 atoms): 1 s on 4 vCPUs (AMD EPYC).", "Together these used 160 vCPU-hours."]}}